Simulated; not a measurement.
{"formula": "MnTa2Se5", "space_group": "Cmcm", "property": "Bader charges", "method": {"name": "r²SCAN+rVV10, with Bader's analysis of the density", "program": "our DFT code", "known_error": "In our tests on over 100 crystals, our DFT code's and VASP's mean charges of an element differed by 0.01 e in the median, and by about 0.3 e at most, in perchlorates, where our DFT code's match a calculation with all the electrons."}, "notes": ["Sites are numbered by element in the order of the structure's list, and are given only where an element's atoms differ by 0.05 e or more.", "A Bader charge is not an oxidation state: in a salt it's usually smaller, and in an alloy it also counts how the atoms share the space.", "Our own script averages the atoms' charges, and gives any maximum of the density on a bond between two like atoms of a non-metal or metalloid to those atoms.", "Electrons between the atoms, as in an electride, count as an atom's unless the density has a maximum there.", "The values leave out spin–orbit coupling.", "The remaining notes are on the crystal's structure and ground state.", "Without a U, r²SCAN+rVV10 can turn an insulating sulfide or selenide with moments into a metal, as r²SCAN did GaV₄S₈ in our tests, though most such metals had no gap in HSE06 either.", "r²SCAN+rVV10 can give a metal moments that are too large, or that the real one lacks, and can choose the wrong order."], "values": {"mean_charges_e": {"Mn": 0.92, "Ta": 1.69, "Se": -0.86}, "charges_of_unlike_sites_e": {"Se1": -0.9, "Se2": -0.85, "Se3": -0.85}, "mean_basin_volumes_Å3": {"Mn": 12.4, "Ta": 13.8, "Se": 28.9}}, "structure": {"cell": {"a": 3.566, "b": 13.36, "c": 15.554}, "sites": [["Mn", "4c", 0, 0.1763, 0.25], ["Ta", "8f", 0, 0.2835, 0.5894], ["Se", "4c", 0, 0.8015, 0.25], ["Se", "8f", 0, 0.0784, 0.1219], ["Se", "8f", 0, 0.3549, 0.0629]], "relaxed_in": "r²SCAN+rVV10", "starting_structure": "a guess, made by putting other elements into another crystal's structure, and relaxing or resizing it with learned potentials"}, "ground_state": {"method": "r²SCAN+rVV10", "program": "our DFT code", "energy_above_hull_meV_per_atom": 117, "magnetic_order": "ferrimagnetic"}, "run_times": {"this_property": ["Our DFT code, r²SCAN+rVV10 single point with Bader charges (16 atoms, 320 k-points, spin-polarised): 4.0 min on 16 vCPUs (Intel Xeon)."]}}